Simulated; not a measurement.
{"formula": "Ra3TcO6", "space_group": "C2/m", "property": "magnetic ground state among collinear orders", "method": {"name": "r²SCAN", "program": "dft", "known_error": "On insulators without a U in our tests, it told rightly whether a magnet has a net moment or is an antiferromagnet in 124 of 135, missed measured ordered moments by 0.4 μB on average, and gave an order to 9 of 22 that really have none."}, "notes": ["The moments are spins alone, and a site's is that within a sphere whose radius is about 0.4 of its atom's shortest bond. That holds only a third to three quarters of a 4d or 5d ion's spin.", "A label such as O1 counts that element's sites, in the structure's order.", "The values with spin–orbit coupling rest on a further run, with no atom moved and the spins started along c. All the others leave it out.", "Nearly all the compounds of Ra from which the hull is built are copies of like elements' compounds, so a missing competing phase is likelier than usual."], "caution": "Some of these results are doubtful; see the notes after them.", "values": {"magnetic_order": "antiferromagnetic", "kind_of_order_is_decided_in_this_method": false, "net_moment_μB_per_formula_unit": 0.0, "site_moments_μB": {"Tc": [0.51, -0.51], "O1": [0.03, -0.03], "O2": [0.05, -0.05]}, "with_spin_orbit": {"sizes_of_spin_moments_μB": {"Tc": 0.51}}, "without_it_on_the_same_k_points": {"sizes_of_spin_moments_μB": {"Tc": 0.51}}, "list_of_orders": [{"order": "the ground state's order (spins opposed in half of the Tc–Tc pairs at 6.16 Å and 2/3 at 6.48 Å)", "energy_meV_per_magnetic_atom": -2.3}, {"order": "spins opposed in half of the Tc–Tc pairs at 6.16 Å and 1/3 at 6.48 Å", "energy_meV_per_magnetic_atom": -1.2}, {"order": "spins opposed in half of the Tc–Tc pairs at 6.16 Å and half at 6.48 Å", "energy_meV_per_magnetic_atom": -0.5}, {"order": "parallel spins", "energy_meV_per_magnetic_atom": 0}, {"order": "spins opposed in all of the Tc–Tc pairs at 6.16 Å and 1/3 at 6.48 Å", "energy_meV_per_magnetic_atom": 2.6}]}, "structure": {"cell": {"a": 10.638, "b": 6.22, "c": 6.492, "beta": 123.51}, "sites": [["Ra", "2a", 0, 0, 0], ["Ra", "4i", 0.2396, 0, 0.722], ["Tc", "2d", 0, 0.5, 0.5], ["O", "4i", 0.3026, 0, 0.2196], ["O", "8j", 0.0543, 0.2775, 0.3491]], "relaxed_in": "r²SCAN", "starting_structure": "a guess, made by putting other elements into another crystal's structure, with its cell estimated from like compounds, by learned potentials and a fit to DFT's volumes"}, "ground_state": {"method": "r²SCAN", "program": "dft", "energy_above_hull_meV_per_atom": 0}, "notes_on_the_results": {"notes": ["By their coarse meshes of k-points, the list's energies can be several meV off.", "The magnetic order is undecided, since the lowest states are too close to rank with confidence. One of them has a net moment of 1.0 μB per formula unit, and the values are for another. Spins are opposed in half of the Tc–Tc pairs at 6.16 Å and in all at 6.22 Å. The spins form alternating (1 1 −1) layers, 4.5 Å apart. With its spins parallel, the net moment is 1.00 μB per formula unit, which counts the spin outside the spheres too.", "This is the lowest state found from eight collinear starts. The list's distances and energies, per Tc, are from rougher runs with fewer k-points, on the structure relaxed from parallel spins. With the two compared states relaxed and with the full k-points, this state lies 3.4 meV per Tc below parallel spins. The list leaves out further states, from +2.7 up.", "In its magnetic order, a distortion shifts atoms by up to 0.02 Å, which is averaged out in the structure that is given.", "Without a U, the gap in r²SCAN of a compound with moments on an open d shell can be several times too narrow."]}}